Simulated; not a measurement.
{"material": "Pnnm FeSe₂(101) on P2₁/c As₂Se₃(010)", "family": "junctions of semiconductors and insulators", "design": {"substrate": "As2Se3", "film": "FeSe2", "fit": 1}, "method": "One abrupt interface between two stoichiometric slabs in vacuum, at 0 K, with the film strained to the substrate. Indices are on the axes of each space group's standard setting. Each crystal was relaxed beforehand in r²SCAN+rVV10 in VASP. The learned potential PET-MAD ranked its faces and endings, and with D3 chose the arrangement, and but for magnetic metals and some other magnets set the film's thinning and inner displacements and each slab's far face, which DFT holds as they are. r²SCAN+rVV10 in our DFT code (PAW, 480 eV, dipole correction) relaxed up to 6 Å on each side of the interface, and the same atoms of each slab alone, for up to three pairs of endings. The values are those of the pair with the highest work of separation less the cost of its two cuts, which is the potential's less what the bare slabs gain in DFT. Band edges are those of the unstrained bulk crystals in HSE06, plus any spin–orbit shift, lined up by the atoms' potentials in each slab's middle, and followed to the interface along any field there. The spin–orbit shifts of As₂Se₃ and FeSe₂ are from r²SCAN in VASP.", "check_against_measurements": {"summary": "The valence offsets were compared with published measurements on 103 pairs, whatever face was measured, and the conduction offsets on 40, many of them derived from measured gaps. They were 0.91 and 0.93 eV off (root mean square). Half of the valence offsets were within 0.38 eV, but 19 missed by over 1 eV, and the worst by 3.9 eV. Sorted afterwards, those with a face that is said to be made neutral by a partly filled plane, or with a warning of a field, did no better than predicting no change, and those with a gap of over 6 eV were about 1.2 eV off. The work and the dipole are unchecked. About a fifth of the library was added after this comparison: most of its magnets, ordered alloys and semimetals, every crystal of over 24 atoms, and those with Pr, Nd or a noble gas.", "properties": {"valence offset": {"bar": "missed, with a mean error in a change of 0.92 eV, against a bar of 0.35 and 1.76 for predicting no change", "least_change_taken_as_resolved": "0.95 eV"}, "conduction offset": {"bar": "missed, with a mean error in a change of 0.70 eV, against a bar of 0.35 and 1.42 for predicting no change", "least_change_taken_as_resolved": "0.95 eV"}}}, "warnings": ["Nothing tests how far the two crystals would react in time, or whether this interface could be grown. Other faces, endings or oxygen contents can give very different values."], "caution": "Some of these results are doubtful; see the notes after them.", "substrate": {"formula": "As2Se3", "space_group": "P2_1/c", "lattice_lengths_A": [4.306, 9.982, 12.828], "face": "(010)", "cells_in_the_ending": 1, "outer_planes_before_relaxing": "Se₂, As₂Se at 1.0 Å, As₂Se at 2.2 Å, Se₂ at 3.0 Å", "on_the_relaxed_bare_face": "each element's outermost atom lies at a depth of 0.0 Å for Se and 0.8 Å for As", "hse06_gap_eV": 1.95, "r2scan_rvv10_gap_without_spin_orbit_coupling_eV": 1.47, "spin_orbit_coupling_included": true, "bare_ionisation_energy_eV": 5.66, "bare_electron_affinity_eV": 3.71}, "film": {"formula": "FeSe2", "space_group": "Pnnm", "lattice_lengths_A": [4.77, 5.745, 3.572], "face": "(101)", "cells_in_the_ending": 1, "outer_planes_before_relaxing": "Se₂, Fe₂ at 0.6 Å, Se₂ at 1.2 Å, Se₂ at 2.9 Å", "on_the_relaxed_bare_face": "each element's outermost atom lies at a depth of 0.0 Å for Se and 0.7 Å for Fe", "note": "The lattice lengths are the unstrained crystal's, and the bare levels the strained film's.", "hse06_gap_eV": 1.55, "r2scan_rvv10_gap_without_spin_orbit_coupling_eV": 0.79, "spin_orbit_coupling_included": true, "bare_ionisation_energy_eV": 5.48, "bare_electron_affinity_eV": 3.93}, "fit": "3 cells of FeSe₂(101) on 2 of As₂Se₃(010), with [1-1-1] along [100], in 104.4 Å² and 244 atoms; the film is strained by +4.4% and −2.6% in the plane and +0.0% along its normal", "values": {"valence_offset_eV": 0.32, "conduction_offset_eV": -0.08, "work_of_separation_J_per_m2": 0.38, "shortest_distance_across_A": 2.77, "interface_dipole_eV": 0.13, "alignment": "between types I and II, as the two conduction edges are nearly level"}, "standard_errors": {}, "definitions": {"valence_offset_eV": "The film's valence edge less the substrate's.", "conduction_offset_eV": "The film's conduction edge less the substrate's.", "work_of_separation_J_per_m2": "The energy to part the interface into two relaxed slabs, with the film still strained.", "shortest_distance_across_A": "The shortest distance between an atom of the substrate and one of the film.", "interface_dipole_eV": "How far joining raises the film's levels against the substrate's, from where a common vacuum level puts them."}, "search": ["the learned potential PET-MAD, with D3's dispersion, relaxed 32 placings, and has a work of separation of 0.40 J/m² for this one", "As₂Se₃ ends, before relaxing and in one cell of its face, in Se₂, As₂Se at 1.0 Å, As₂Se at 2.2 Å, Se₂ at 3.0 Å", "FeSe₂ ends, before relaxing and in one cell of its face, in Se₂, Fe₂ at 0.6 Å, Se₂ at 1.2 Å, Se₂ at 2.9 Å"], "other_endings": [], "bonding": "shortest distance across 2.77 Å (Fe–Se, the film's atom first); contacts within 1.17 times their covalent radii and 0.7 Å of both atoms' shortest: Fe–Se 1.0 per nm² at 2.77 Å", "structure": {"cell_A": [[-8.613, 0.0, 0.0], [-4.197, -12.122, 0.0], [0.0, 0.0, 60.48]], "symbols": "Se Se As As Se Se As As Se Se Se Se As As Se Se As As Se Se Se Se As As Se Se As As Se Se Se Se As As Se Se As As Se Se Se Se As As Se Se As As Se Se Se Se As As Se Se As As Se Se Se Se As As Se Se As As Se Se Se Se As As Se Se As As Se Se Se Se As As Se Se As As Se Se Se Se As As Se Se As As Se Se Se Se Fe Fe Se Se Se Se Fe Fe Se Se Se Se Fe Fe Se Se Se Se Fe Fe Se Se Se Se Fe Fe Se Se Se Se Fe Fe Se Se Se Se Fe Fe Se Se Se Se Fe Fe Se Se Se Se Fe Fe Se Se Se Se Fe Fe Se Se Se Se Fe Fe Se Se Se Se Fe Fe Se Se Se Se Fe Fe Se Se Se Se Fe Fe Se Se Se Se Fe Fe Se Se Se Se Fe Fe Se Se Se Se Fe Fe Se Se Se Se Fe Fe Se Se Se Se Fe Fe Se Se Se Se Fe Fe Se Se Se Se Fe Fe Se Se Se Se Fe Fe Se Se Se Se Fe Fe Se Se Se Se Fe Fe Se Se", "substrate_atoms": 100, "positions_from_the_learned_potential_A": [[-6.19, -1.75, 6.98], [-6.12, -7.16, 7.13], [-4.65, -0.07, 7.83], [-4.56, -8.83, 7.97], [-8.17, -4.48, 8.03], [-5.97, -10.55, 8.97], [-6.76, -2.78, 9.06], [-6.76, -6.1, 9.18], [-8.33, -1.12, 9.89], [-8.29, -7.8, 10.06], [-4.38, -4.2, 11.96], [-4.33, -10.94, 12.25], [-5.89, -5.93, 12.81], [-5.9, -9.26, 13.03], [-6.7, -1.47, 13.08], [-4.49, -7.53, 14.04], [-8.1, -3.2, 14.08], [-7.99, -11.99, 14.3], [-6.53, -4.88, 14.86], [-6.48, -10.26, 15.15], [-6.33, -1.86, 16.95], [-6.28, -7.25, 17.24], [-4.82, -0.13, 17.8], [-4.71, -8.92, 18.02], [-8.32, -4.59, 18.07], [-6.11, -10.65, 19.03], [-6.91, -2.86, 19.07], [-6.92, -6.2, 19.29], [-8.48, -1.18, 19.85], [-8.43, -7.92, 20.14], [-4.38, -4.2, 21.95], [-4.33, -10.94, 22.23], [-5.89, -5.93, 22.79], [-5.9, -9.26, 23.01], [-6.7, -1.47, 23.06], [-4.49, -7.53, 24.02], [-8.1, -3.2, 24.06], [-7.99, -11.99, 24.28], [-6.53, -4.88, 24.85], [-6.48, -10.26, 25.13], [-6.23, -1.83, 27.09], [-6.08, -7.2, 27.24], [-4.71, -0.05, 27.73], [-4.52, -8.84, 28.1], [-8.17, -4.49, 28.28], [-5.99, -10.56, 29.02], [-6.76, -2.75, 29.26], [-6.74, -6.2, 29.34], [-8.4, -1.09, 29.99], [-8.37, -7.9, 30.02], [-1.88, -1.75, 6.98], [-10.43, -7.16, 7.13], [-0.34, -0.07, 7.83], [-8.87, -8.83, 7.97], [-3.87, -4.48, 8.03], [-10.28, -10.55, 8.97], [-2.45, -2.78, 9.06], [-2.45, -6.1, 9.18], [-4.03, -1.12, 9.89], [-3.98, -7.8, 10.06], [-8.69, -4.2, 11.96], [-8.63, -10.94, 12.25], [-10.19, -5.93, 12.81], [-10.2, -9.26, 13.03], [-2.39, -1.47, 13.08], [-8.8, -7.53, 14.04], [-3.8, -3.2, 14.08], [-12.29, -11.99, 14.3], [-2.23, -4.88, 14.86], [-10.78, -10.26, 15.15], [-2.02, -1.86, 16.95], [-10.58, -7.25, 17.24], [-0.52, -0.13, 17.8], [-9.01, -8.92, 18.02], [-4.01, -4.59, 18.07], [-10.42, -10.65, 19.03], [-2.61, -2.86, 19.07], [-2.62, -6.2, 19.29], [-4.18, -1.18, 19.85], [-4.12, -7.92, 20.14], [-8.69, -4.2, 21.95], [-8.63, -10.94, 22.23], [-10.19, -5.93, 22.79], [-10.2, -9.26, 23.01], [-2.39, -1.47, 23.06], [-8.8, -7.53, 24.02], [-3.8, -3.2, 24.06], [-12.29, -11.99, 24.28], [-2.23, -4.88, 24.85], [-10.78, -10.26, 25.13], [-1.84, -1.75, 26.98], [-10.49, -7.18, 27.16], [-0.36, -0.04, 27.87], [-8.92, -8.87, 27.87], [-3.86, -4.47, 28.23], [-10.29, -10.58, 28.95], [-2.41, -2.72, 29.13], [-2.34, -6.1, 29.27], [-3.94, -0.97, 29.82], [-3.97, -7.7, 30.2], [-7.02, -4.63, 53.5], [-8.22, -1.66, 53.48], [-6.16, -2.62, 52.77], [-5.98, -6.54, 52.77], [-9.35, -4.6, 52.4], [-8.19, -7.55, 52.4], [-5.54, -5.99, 50.65], [-6.7, -3.03, 50.65], [-4.56, -3.95, 50.09], [-8.87, -3.95, 50.09], [-7.84, -5.96, 49.47], [-2.41, -4.87, 49.48], [-8.32, -3.39, 47.85], [-5.12, -4.45, 47.84], [-7.32, -1.35, 47.24], [-7.29, -5.39, 47.23], [-1.98, -3.35, 46.62], [-9.46, -6.33, 46.63], [-6.76, -4.84, 44.99], [-7.9, -1.86, 44.98], [-5.76, -2.8, 44.38], [-1.46, -2.8, 44.38], [-9.03, -4.8, 43.76], [-7.9, -7.78, 43.77], [-0.93, -2.25, 42.14], [-6.34, -3.31, 42.12], [-4.2, -4.25, 41.52], [-8.51, -4.25, 41.52], [-7.47, -6.25, 40.9], [-2.07, -5.19, 40.91], [-7.98, -3.7, 39.28], [-4.78, -4.76, 39.27], [-6.99, -1.66, 38.66], [-6.95, -5.7, 38.66], [-1.64, -3.66, 38.04], [-9.12, -6.64, 38.06], [-6.39, -5.14, 36.44], [-7.55, -2.16, 36.41], [-5.39, -3.1, 35.82], [-1.09, -3.1, 35.81], [-8.69, -5.1, 35.27], [-3.26, -4.02, 35.27], [-9.21, -2.48, 33.52], [-6.02, -3.57, 33.54], [-3.78, -4.48, 33.15], [-8.22, -4.55, 33.15], [-7.15, -6.43, 32.49], [-10.34, -5.4, 32.46], [-11.29, -8.67, 53.5], [-3.87, -5.7, 53.48], [-10.43, -6.66, 52.77], [-10.25, -10.58, 52.77], [-5.01, -8.64, 52.4], [-12.46, -11.6, 52.4], [-9.81, -10.03, 50.65], [-10.97, -7.07, 50.65], [-8.83, -7.99, 50.09], [-4.53, -7.99, 50.09], [-3.5, -10.0, 49.47], [-6.68, -8.92, 49.48], [-3.98, -7.43, 47.85], [-9.39, -8.49, 47.84], [-2.98, -5.39, 47.24], [-11.56, -9.43, 47.23], [-6.25, -7.39, 46.62], [-5.11, -10.37, 46.63], [-11.03, -8.88, 44.99], [-3.56, -5.9, 44.98], [-10.03, -6.84, 44.38], [-5.73, -6.84, 44.38], [-4.69, -8.84, 43.76], [-12.17, -11.82, 43.77], [-5.2, -6.29, 42.14], [-10.61, -7.35, 42.12], [-8.47, -8.29, 41.52], [-4.17, -8.29, 41.52], [-11.74, -10.29, 40.9], [-6.34, -9.23, 40.91], [-3.64, -7.74, 39.28], [-9.05, -8.8, 39.27], [-2.64, -5.7, 38.66], [-11.22, -9.74, 38.66], [-5.91, -7.7, 38.04], [-4.78, -10.68, 38.06], [-10.67, -9.18, 36.42], [-3.21, -6.22, 36.43], [-9.67, -7.15, 35.81], [-5.36, -7.14, 35.81], [-4.34, -9.13, 35.2], [-7.54, -8.07, 35.23], [-4.85, -6.52, 33.56], [-10.27, -7.6, 33.51], [-8.05, -8.49, 33.05], [-3.88, -8.6, 33.02], [-11.43, -10.54, 32.35], [-6.0, -9.47, 32.4], [-2.75, -0.59, 53.5], [-8.14, -9.74, 53.48], [-6.09, -10.7, 52.77], [-1.71, -2.5, 52.77], [-5.08, -0.56, 52.4], [-3.92, -3.51, 52.4], [-1.27, -1.95, 50.65], [-6.63, -11.11, 50.65], [-4.49, -12.03, 50.09], [-8.8, -12.03, 50.09], [-3.57, -1.91, 49.47], [-6.76, -0.83, 49.48], [-8.25, -11.47, 47.85], [-0.85, -0.41, 47.84], [-7.25, -9.43, 47.24], [-3.02, -1.35, 47.23], [-10.52, -11.43, 46.62], [-5.19, -2.29, 46.63], [-2.49, -0.8, 44.99], [-7.83, -9.94, 44.98], [-5.69, -10.88, 44.38], [-10.0, -10.88, 44.38], [-4.76, -0.76, 43.76], [-3.63, -3.74, 43.77], [-9.47, -10.33, 42.14], [-6.27, -11.39, 42.12], [-8.55, -0.21, 41.52], [-4.24, -0.21, 41.52], [-3.2, -2.21, 40.9], [-6.41, -1.15, 40.91], [-7.91, -11.78, 39.28], [-0.51, -0.72, 39.27], [-6.91, -9.74, 38.66], [-2.68, -1.66, 38.66], [-10.18, -11.74, 38.04], [-4.85, -2.6, 38.06], [-2.13, -1.09, 36.42], [-7.48, -10.25, 36.4], [-5.33, -11.18, 35.79], [-9.64, -11.18, 35.79], [-4.41, -1.05, 35.23], [-11.81, -12.1, 35.22], [-9.14, -10.56, 33.48], [-5.95, -11.64, 33.49], [-8.12, -0.43, 33.06], [-3.96, -0.53, 33.08], [-2.91, -2.48, 32.43], [-6.07, -1.4, 32.46]], "relaxed_positions_A": [[-6.19, -1.75, 6.98], [-6.12, -7.16, 7.13], [-4.65, -0.07, 7.83], [-4.56, -8.83, 7.97], [-8.17, -4.48, 8.03], [-5.97, -10.55, 8.97], [-6.76, -2.78, 9.06], [-6.76, -6.1, 9.18], [-8.33, -1.12, 9.89], [-8.29, -7.8, 10.06], [-4.38, -4.2, 11.96], [-4.33, -10.94, 12.25], [-5.89, -5.93, 12.81], [-5.9, -9.26, 13.03], [-6.7, -1.47, 13.08], [-4.49, -7.53, 14.04], [-8.1, -3.2, 14.08], [-7.99, -11.99, 14.3], [-6.53, -4.88, 14.86], [-6.48, -10.26, 15.15], [-6.33, -1.86, 16.95], [-6.28, -7.25, 17.24], [-4.82, -0.13, 17.8], [-4.71, -8.92, 18.02], [-8.32, -4.59, 18.07], [-6.11, -10.65, 19.03], [-6.91, -2.86, 19.07], [-6.92, -6.2, 19.29], [-8.48, -1.18, 19.85], [-8.43, -7.92, 20.14], [-4.38, -4.2, 21.95], [-4.33, -10.94, 22.23], [-5.89, -5.93, 22.79], [-5.9, -9.26, 23.01], [-6.7, -1.47, 23.06], [-4.49, -7.53, 24.02], [-8.1, -3.2, 24.06], [-7.99, -11.99, 24.28], [-6.53, -4.88, 24.85], [-6.48, -10.26, 25.13], [-6.22, -1.87, 27.05], [-6.03, -7.23, 27.3], [-4.69, -0.08, 27.7], [-4.51, -8.87, 28.24], [-8.17, -4.52, 28.2], [-6.0, -10.61, 29.07], [-6.77, -2.78, 29.22], [-6.78, -6.21, 29.34], [-8.35, -1.06, 29.93], [-8.42, -7.92, 30.04], [-1.88, -1.75, 6.98], [-10.43, -7.16, 7.13], [-0.34, -0.07, 7.83], [-8.87, -8.83, 7.97], [-3.87, -4.48, 8.03], [-10.28, -10.55, 8.97], [-2.45, -2.78, 9.06], [-2.45, -6.1, 9.18], [-4.03, -1.12, 9.89], [-3.98, -7.8, 10.06], [-8.69, -4.2, 11.96], [-8.63, -10.94, 12.25], [-10.19, -5.93, 12.81], [-10.2, -9.26, 13.03], [-2.39, -1.47, 13.08], [-8.8, -7.53, 14.04], [-3.8, -3.2, 14.08], [-12.29, -11.99, 14.3], [-2.23, -4.88, 14.86], [-10.78, -10.26, 15.15], [-2.02, -1.86, 16.95], [-10.58, -7.25, 17.24], [-0.52, -0.13, 17.8], [-9.01, -8.92, 18.02], [-4.01, -4.59, 18.07], [-10.42, -10.65, 19.03], [-2.61, -2.86, 19.07], [-2.62, -6.2, 19.29], [-4.18, -1.18, 19.85], [-4.12, -7.92, 20.14], [-8.69, -4.2, 21.95], [-8.63, -10.94, 22.23], [-10.19, -5.93, 22.79], [-10.2, -9.26, 23.01], [-2.39, -1.47, 23.06], [-8.8, -7.53, 24.02], [-3.8, -3.2, 24.06], [-12.29, -11.99, 24.28], [-2.23, -4.88, 24.85], [-10.78, -10.26, 25.13], [-1.86, -1.8, 26.98], [-10.56, -7.22, 27.19], [-0.4, -0.05, 27.83], [-8.93, -8.87, 27.87], [-3.85, -4.5, 28.22], [-10.25, -10.61, 28.94], [-2.42, -2.74, 29.14], [-2.35, -6.14, 29.3], [-3.99, -1.01, 29.81], [-4.03, -7.69, 30.35], [-7.02, -4.63, 53.48], [-8.21, -1.67, 53.45], [-6.16, -2.63, 52.75], [-5.97, -6.55, 52.74], [-9.35, -4.61, 52.38], [-8.18, -7.56, 52.38], [-5.53, -6.0, 50.63], [-6.7, -3.04, 50.62], [-4.56, -3.96, 50.07], [-8.87, -3.96, 50.07], [-7.84, -5.96, 49.45], [-2.41, -4.88, 49.46], [-8.32, -3.39, 47.83], [-5.11, -4.46, 47.82], [-7.32, -1.35, 47.21], [-7.28, -5.39, 47.21], [-1.98, -3.36, 46.59], [-9.45, -6.33, 46.61], [-6.76, -4.85, 44.97], [-7.9, -1.87, 44.96], [-5.76, -2.81, 44.36], [-1.45, -2.81, 44.35], [-9.03, -4.81, 43.74], [-7.89, -7.78, 43.75], [-0.93, -2.26, 42.11], [-6.34, -3.32, 42.1], [-4.2, -4.26, 41.5], [-8.5, -4.26, 41.5], [-7.47, -6.26, 40.88], [-2.06, -5.19, 40.89], [-7.98, -3.71, 39.26], [-4.78, -4.77, 39.24], [-6.98, -1.67, 38.64], [-6.94, -5.71, 38.64], [-1.64, -3.67, 38.02], [-9.11, -6.65, 38.03], [-6.39, -5.14, 36.41], [-7.54, -2.17, 36.39], [-5.38, -3.11, 35.8], [-1.09, -3.1, 35.8], [-8.71, -5.09, 35.23], [-3.27, -4.01, 35.25], [-9.2, -2.46, 33.49], [-6.02, -3.57, 33.5], [-3.79, -4.47, 33.13], [-8.22, -4.54, 33.13], [-7.18, -6.43, 32.48], [-10.35, -5.36, 32.46], [-11.29, -8.67, 53.48], [-3.87, -5.71, 53.45], [-10.43, -6.67, 52.75], [-10.24, -10.59, 52.74], [-5.0, -8.65, 52.38], [-12.45, -11.6, 52.38], [-9.8, -10.04, 50.63], [-10.97, -7.08, 50.62], [-8.83, -8.0, 50.07], [-4.52, -8.0, 50.07], [-3.49, -10.0, 49.45], [-6.68, -8.92, 49.46], [-3.97, -7.43, 47.83], [-9.38, -8.5, 47.82], [-2.97, -5.4, 47.21], [-11.55, -9.44, 47.21], [-6.25, -7.4, 46.59], [-5.11, -10.37, 46.61], [-11.03, -8.89, 44.97], [-3.55, -5.91, 44.96], [-10.03, -6.85, 44.36], [-5.72, -6.85, 44.35], [-4.69, -8.85, 43.74], [-12.16, -11.82, 43.75], [-5.2, -6.3, 42.11], [-10.61, -7.36, 42.1], [-8.47, -8.3, 41.5], [-4.16, -8.3, 41.5], [-11.74, -10.3, 40.88], [-6.33, -9.24, 40.89], [-3.64, -7.75, 39.26], [-9.05, -8.81, 39.24], [-2.64, -5.71, 38.64], [-11.21, -9.75, 38.64], [-5.91, -7.71, 38.02], [-4.77, -10.69, 38.03], [-10.67, -9.18, 36.39], [-3.2, -6.23, 36.4], [-9.67, -7.15, 35.79], [-5.36, -7.15, 35.79], [-4.35, -9.13, 35.15], [-7.55, -8.06, 35.2], [-4.84, -6.52, 33.54], [-10.28, -7.61, 33.46], [-8.05, -8.49, 33.04], [-3.86, -8.59, 32.97], [-11.45, -10.54, 32.32], [-6.02, -9.44, 32.38], [-2.75, -0.59, 53.48], [-8.14, -9.75, 53.45], [-6.09, -10.71, 52.75], [-1.7, -2.51, 52.74], [-5.08, -0.56, 52.38], [-3.91, -3.52, 52.38], [-1.26, -1.96, 50.63], [-6.62, -11.12, 50.62], [-4.49, -12.04, 50.07], [-8.79, -12.04, 50.07], [-3.57, -1.92, 49.45], [-6.75, -0.84, 49.46], [-8.24, -11.48, 47.83], [-0.84, -0.42, 47.82], [-7.24, -9.44, 47.21], [-3.01, -1.35, 47.21], [-10.52, -11.44, 46.59], [-5.18, -2.29, 46.61], [-2.49, -0.8, 44.97], [-7.82, -9.95, 44.96], [-5.68, -10.89, 44.36], [-9.99, -10.89, 44.35], [-4.76, -0.77, 43.74], [-3.62, -3.74, 43.75], [-9.47, -10.34, 42.11], [-6.26, -11.4, 42.1], [-8.54, -0.22, 41.5], [-4.23, -0.22, 41.5], [-3.2, -2.22, 40.88], [-6.4, -1.15, 40.89], [-7.91, -11.79, 39.26], [-0.51, -0.73, 39.24], [-6.91, -9.75, 38.64], [-2.67, -1.67, 38.64], [-10.18, -11.75, 38.02], [-4.84, -2.61, 38.03], [-2.12, -1.09, 36.4], [-7.47, -10.26, 36.38], [-5.32, -11.18, 35.77], [-9.63, -11.19, 35.78], [-4.43, -1.04, 35.2], [-11.82, -12.09, 35.2], [-9.14, -10.56, 33.45], [-5.95, -11.64, 33.46], [-8.13, -0.42, 33.06], [-3.95, -0.52, 33.06], [-2.94, -2.46, 32.42], [-6.09, -1.35, 32.45]], "largest_force_eV_per_A": 0.046}, "notes_on_the_results": {"warnings": ["The comparison with measurements had no search of the whole zone, and took every spin–orbit shift from r²SCAN, so it doesn't test how the edges of FeSe₂ are found here."]}, "run_times": ["structure search with the learned potential PET-MAD and D3 (244 atoms): 617 s on 16 vCPUs (AMD EPYC).", "r²SCAN+rVV10 potentials and edges of a bulk crystal in our DFT code, 2 runs (6 to 20 atoms): 6 to 7 s each on 16 vCPUs (AMD EPYC).", "HSE06 band edges of a bulk crystal in our DFT code, 2 runs (6 to 20 atoms): 12 to 35 s each on 16 vCPUs (AMD EPYC).", "r²SCAN+rVV10 relaxation of a slab in our DFT code, 3 runs (100 to 244 atoms): 195 to 1,376 s each on 16 vCPUs (AMD EPYC, Intel Xeon).", "r²SCAN+rVV10 single point of a slab in our DFT code, 3 runs (100 to 244 atoms): 108 to 531 s each on 16 vCPUs (AMD EPYC).", "HSE06 band edges of As₂Se₃, at listed points and over the zone, in our DFT code (20 atoms): 42 s on 16 vCPUs (Intel Xeon).", "HSE06 band edges of FeSe₂, at listed points and over the zone, in our DFT code (6 atoms): 11 s on 16 vCPUs (AMD EPYC)."]}